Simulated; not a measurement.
{"material": "P6₃/mmc AuSn(10-11) on I4/mmm Ca₄Bi₂O(001)", "family": "metals on semiconductors and insulators", "design": {"substrate": "Ca4Bi2O", "film": "AuSn", "fit": 1}, "method": "One abrupt interface between two stoichiometric slabs in vacuum, at 0 K, with the film strained to the substrate. Indices are on the axes of each space group's standard setting. Each crystal was relaxed beforehand in r²SCAN+rVV10 in VASP. The learned potential PET-MAD ranked its faces and endings, and with D3 chose the arrangement, and but for magnetic metals and some other magnets set the film's thinning and inner displacements and each slab's far face, which DFT holds as they are. r²SCAN+rVV10 in our DFT code (PAW, 480 eV, dipole correction) relaxed up to 6 Å on each side of the interface, and the same atoms of each slab alone, for up to three pairs of endings. The values are those of the pair with the highest work of separation less the cost of its two cuts, which is the potential's less what the bare slabs gain in DFT. That pair's bare film is then compared, by its shape, with a table, made once beforehand, of the substrates that this library's calculations relaxed for the same cut of its face. Here the most like of them lies clearly above the lowest in a cell that tiles this one, of those with no more paired anions. So the film is also started from that lowest slab, strained to fit, and relaxed and run in the same way as the search's. It ends 0.06 J/m² lower, so the work of separation, the film's bare levels and the dipole are that film's. Band edges are those of the unstrained bulk crystals in HSE06, plus any spin–orbit shift, lined up by the atoms' potentials in each slab's middle, and followed to the interface along any field there. The spin–orbit shifts of Ca₄Bi₂O are HSE06's own, on that build. They're how far the whole zone's edges move, against the mean potential, when the coupling is turned on.", "check_against_measurements": {"summary": "The barriers were compared with published measurements on 249 pairs, whatever face was measured and with a pair's two barriers related by its measured gap, and were 0.45 eV off for electrons and 0.53 for holes (root mean square), with the largest misses on wide gaps. Their differences between two substrates under one metal beat predicting none, though for electrons only narrowly without the gaps of over 5 eV, but those between two metals on one substrate didn't: they were 0.44 eV off against 0.38, though 70% of those measured at 0.2 eV or more had the right sign. The works were compared with those of 62 pairs, mostly from liquid drops on ceramics or glass and then raised by 28% (the median by which the solid metals' calculated surface energies exceed their liquids' measured surface tensions), and were 0.76 J/m² too high on average, most of all on nitrides, SiC and diamond, and their differences were worse than predicting none (1.04 against 0.54 J/m²). The dipole is unchecked. Where two metals' barriers were calculated to differ by 0.65 eV or more, the measured difference was typically a third of that, so a ranking of metals is the calculation's, and may not hold in real contacts. The 25 electron barriers that were calculated at 0.6 eV or less, with 1.5 eV or more for holes, were 0.5 eV too low on average. About a fifth of the library was added after this comparison: most of its magnets, ordered alloys and semimetals, every crystal of over 24 atoms, and those with Pr, Nd or a noble gas. Eleven electron barriers with those metals, seven of them Cr's, were then 0.77 eV off, or 0.43 without Cr on BN, which was 2.2 eV too low. Three more were stopped unfinished.", "properties": {"electron barrier": {"bar": "missed, with an error in a change of substrate of 0.63 eV, against a bar of 0.40 and 1.31 for predicting no change", "least_change_taken_as_resolved": "0.65 eV"}, "hole barrier": {"bar": "missed, with an error in a change of substrate of 0.80 eV, against a bar of 0.40 and 1.71 for predicting no change", "least_change_taken_as_resolved": "0.8 eV"}}, "failed": {"a barrier's change between two metals on one substrate": "an error of 0.44 eV, against a bar of 0.40 and 0.38 for predicting no change", "work of separation": "an error in a change of 1.04 J/m², against a bar of 0.45 and 0.54 for predicting no change"}}, "known_limit": "Against measurements of liquid metals on crystals with a gap, this method's works of separation did worse than predicting no change. They are those of ideal, clean faces, and can be many times the measured ones, above all on diamond, SiC and nitrides. Our DFT code often warns that a k-mesh, which is shifted off Γ, lacks the crystal's symmetry. For 107 bulk crystals with that warning, the HSE06 gaps were within 0.1 eV of VASP's. Its effect on the slabs is untested.", "warnings": ["Nothing tests how far the two crystals would react in time, or whether this interface could be grown. Other faces, endings or oxygen contents can give very different values."], "caution": "Some of these results are doubtful; see the notes after them.", "substrate": {"formula": "Ca4Bi2O", "space_group": "I4/mmm", "lattice_lengths_A": [4.722, 4.722, 16.466], "face": "(001)", "cells_in_the_ending": 1, "outer_planes_before_relaxing": "Ca, Bi at 0.4 Å, Ca₂O at 2.7 Å", "on_the_relaxed_bare_face": "each element's outermost atom lies at a depth of 0.0 Å for Ca, 0.2 Å for Bi and 2.5 Å for O", "hse06_gap_eV": 0.85, "r2scan_rvv10_gap_without_spin_orbit_coupling_eV": 1.15, "spin_orbit_coupling_included": true, "bare_ionisation_energy_eV": 3.46, "bare_electron_affinity_eV": 2.61}, "film": {"formula": "AuSn", "space_group": "P6_3/mmc", "lattice_lengths_A": [4.334, 4.334, 5.586], "face": "(10-11)", "cells_in_the_ending": 1, "outer_planes_before_relaxing": "Au, AuSn at 1.4 Å, Sn at 1.8 Å", "on_the_relaxed_bare_face": "each element's outermost atom lies at a depth of 0.0 Å for Sn and 0.7 Å for Au", "note": "The lattice lengths are the unstrained crystal's, and the bare levels the strained film's.", "bare_work_function_eV": 4.31}, "fit": "3 cells of AuSn(10-11) on 4 of Ca₄Bi₂O(001), with [01-1-1] along [010], in 89.2 Å² and 132 atoms; the film is strained by +2.7% and −0.8% in the plane and −1.1% along its normal", "values": {"electron_barrier_eV": null, "hole_barrier_eV": null, "work_of_separation_J_per_m2": 1.01, "shortest_distance_across_A": 2.8, "interface_dipole_eV": null}, "standard_errors": {"electron_barrier_eV": null, "hole_barrier_eV": null, "interface_dipole_eV": null}, "definitions": {"electron_barrier_eV": "The substrate's conduction edge less the Fermi level.", "hole_barrier_eV": "The Fermi level less the substrate's valence edge.", "work_of_separation_J_per_m2": "The energy to part the interface into two relaxed slabs, with the film still strained.", "shortest_distance_across_A": "The shortest distance between an atom of the substrate and one of the film.", "interface_dipole_eV": "How far joining raises the film's levels against the substrate's, from where a common vacuum level puts them.", "standard_errors": "Rough allowances for tied endings, a field in a slab, charge in r²SCAN's bands or a semimetal's gap on the k-mesh. They aren't statistical, and leave out the method's own error."}, "search": ["the learned potential PET-MAD, with D3's dispersion, relaxed 32 placings of 2 pairs of endings, and has a work of separation of 1.15 J/m² for this one, against its own bare slabs", "Ca₄Bi₂O ends, before relaxing and in one cell of its face, in Ca, Bi at 0.4 Å, Ca₂O at 2.7 Å", "AuSn ends, before relaxing and in one cell of its face, in Au, AuSn at 1.4 Å, Sn at 1.8 Å"], "other_endings": null, "bonding": "shortest distance across 2.80 Å (Au–Bi, the film's atom first); contacts within 1.17 times their covalent radii and 0.7 Å of both atoms' shortest: Au–Bi 3.4 per nm² at 2.80–3.14 Å, Sn–Bi 1.1 per nm² at 2.96 Å, Au–Ca 9.0 per nm² at 2.98–3.52 Å, Sn–Ca 3.4 per nm² at 3.39–3.52 Å", "structure": {"cell_A": [[9.444, 0.0, 0.0], [0.0, 9.444, 0.0], [0.0, 0.0, 48.0]], "symbols": "Ca Bi Ca Ca O Bi Ca Ca Bi Ca Ca O Bi Ca Ca Bi Ca Ca O Bi Ca Ca Bi Ca Ca O Bi Ca Ca Bi Ca Ca O Bi Ca Ca Bi Ca Ca O Bi Ca Ca Bi Ca Ca O Bi Ca Ca Bi Ca Ca O Bi Ca Ca Bi Ca Ca O Bi Ca Ca Bi Ca Ca O Bi Ca Ca Bi Ca Ca O Bi Ca Ca Bi Ca Ca O Bi Ca Sn Au Sn Au Sn Au Sn Au Sn Au Sn Au Sn Au Sn Au Sn Au Sn Au Sn Au Sn Au Sn Au Sn Au Sn Au Sn Au Sn Au Sn Au Sn Au Sn Au Sn Au Sn Au Sn Au Sn Au", "substrate_atoms": 84, "positions_from_the_learned_potential_A": [[9.44, 0.0, 6.8], [2.36, 2.36, 6.94], [2.36, 9.44, 9.32], [9.44, 2.36, 9.32], [9.44, 9.44, 9.26], [2.36, 2.36, 11.64], [0.0, 0.0, 12.01], [2.36, 2.36, 14.87], [0.0, 0.0, 15.24], [0.0, 2.36, 17.56], [2.36, 0.0, 17.56], [2.36, 2.36, 17.56], [0.0, 0.0, 19.87], [2.36, 2.36, 20.25], [0.0, 0.0, 23.1], [2.36, 2.36, 23.48], [2.39, 9.44, 25.77], [0.02, 2.39, 25.75], [0.01, 9.44, 25.86], [2.44, 2.4, 28.03], [4.64, 4.81, 28.8], [9.44, 4.72, 6.8], [2.36, 7.08, 6.94], [2.36, 4.72, 9.32], [9.44, 7.08, 9.32], [9.44, 4.72, 9.26], [2.36, 7.08, 11.64], [0.0, 4.72, 12.01], [2.36, 7.08, 14.87], [0.0, 4.72, 15.24], [0.0, 7.08, 17.56], [2.36, 4.72, 17.56], [2.36, 7.08, 17.56], [0.0, 4.72, 19.87], [2.36, 7.08, 20.25], [0.0, 4.72, 23.1], [2.36, 7.08, 23.48], [2.36, 4.74, 25.74], [0.01, 7.05, 25.77], [0.0, 4.72, 25.53], [2.37, 7.08, 28.15], [4.78, 9.39, 28.88], [4.72, 0.0, 6.8], [7.08, 2.36, 6.94], [7.08, 9.44, 9.32], [4.72, 2.36, 9.32], [4.72, 9.44, 9.26], [7.08, 2.36, 11.64], [4.72, 0.0, 12.01], [7.08, 2.36, 14.87], [4.72, 0.0, 15.24], [4.72, 2.36, 17.56], [7.08, 0.0, 17.56], [7.08, 2.36, 17.56], [4.72, 0.0, 19.87], [7.08, 2.36, 20.25], [4.72, 0.0, 23.1], [7.08, 2.36, 23.48], [7.06, 9.42, 25.75], [4.72, 2.36, 25.73], [4.72, 9.44, 25.54], [7.07, 2.38, 27.97], [0.06, 4.67, 28.9], [4.72, 4.72, 6.8], [7.08, 7.08, 6.94], [7.08, 4.72, 9.32], [4.72, 7.08, 9.32], [4.72, 4.72, 9.26], [7.08, 7.08, 11.64], [4.72, 4.72, 12.01], [7.08, 7.08, 14.87], [4.72, 4.72, 15.24], [4.72, 7.08, 17.56], [7.08, 4.72, 17.56], [7.08, 7.08, 17.56], [4.72, 4.72, 19.87], [7.08, 7.08, 20.25], [4.72, 4.72, 23.1], [7.08, 7.08, 23.48], [7.08, 4.73, 25.73], [4.7, 7.08, 25.74], [4.72, 4.73, 25.54], [7.05, 7.01, 28.03], [0.02, 9.41, 28.42], [7.96, 1.46, 41.2], [5.08, 1.2, 40.92], [5.54, 3.88, 40.87], [6.92, 8.79, 39.56], [5.16, 1.1, 38.13], [5.45, 3.96, 37.97], [2.58, 3.68, 37.83], [7.12, 2.28, 36.42], [5.35, 4.06, 35.07], [8.75, 0.66, 34.83], [5.9, 0.35, 34.7], [4.1, 2.07, 33.36], [8.79, 0.63, 32.05], [5.71, 0.42, 31.79], [6.62, 2.79, 30.89], [7.58, 8.13, 30.54], [1.66, 4.61, 41.2], [8.22, 4.34, 40.92], [8.69, 7.02, 40.87], [0.62, 2.5, 39.56], [8.3, 4.25, 38.13], [8.6, 7.11, 37.97], [5.73, 6.83, 37.83], [0.82, 5.43, 36.42], [8.48, 7.25, 35.13], [2.47, 3.75, 34.92], [9.05, 3.5, 34.7], [7.33, 5.3, 33.36], [2.24, 3.99, 32.14], [8.98, 3.68, 31.79], [9.42, 6.52, 31.76], [1.29, 1.83, 30.53], [4.81, 7.76, 41.2], [1.93, 7.49, 40.92], [2.4, 0.73, 40.87], [3.77, 5.65, 39.56], [2.01, 7.4, 38.13], [2.3, 0.81, 37.97], [8.88, 0.53, 37.83], [3.97, 8.58, 36.42], [2.16, 0.93, 35.13], [5.65, 6.93, 34.91], [2.86, 6.54, 34.7], [1.14, 8.27, 33.54], [5.41, 7.16, 32.12], [2.79, 6.59, 31.05], [2.89, 9.42, 31.75], [4.85, 4.55, 31.73]], "relaxed_positions_A": [[9.44, 0.0, 6.8], [2.36, 2.36, 6.94], [2.36, 9.44, 9.32], [9.44, 2.36, 9.32], [9.44, 9.44, 9.26], [2.36, 2.36, 11.64], [0.0, 0.0, 12.01], [2.36, 2.36, 14.87], [0.0, 0.0, 15.24], [0.0, 2.36, 17.56], [2.36, 0.0, 17.56], [2.36, 2.36, 17.56], [0.0, 0.0, 19.87], [2.36, 2.36, 20.25], [0.0, 0.0, 23.1], [2.36, 2.36, 23.48], [2.4, 9.44, 25.77], [0.02, 2.39, 25.75], [0.0, 9.44, 25.87], [2.44, 2.4, 28.04], [4.61, 4.83, 28.85], [9.44, 4.72, 6.8], [2.36, 7.08, 6.94], [2.36, 4.72, 9.32], [9.44, 7.08, 9.32], [9.44, 4.72, 9.26], [2.36, 7.08, 11.64], [0.0, 4.72, 12.01], [2.36, 7.08, 14.87], [0.0, 4.72, 15.24], [0.0, 7.08, 17.56], [2.36, 4.72, 17.56], [2.36, 7.08, 17.56], [0.0, 4.72, 19.87], [2.36, 7.08, 20.25], [0.0, 4.72, 23.1], [2.36, 7.08, 23.48], [2.36, 4.74, 25.75], [0.01, 7.05, 25.77], [0.0, 4.72, 25.52], [2.36, 7.08, 28.18], [4.77, 9.4, 28.92], [4.72, 0.0, 6.8], [7.08, 2.36, 6.94], [7.08, 9.44, 9.32], [4.72, 2.36, 9.32], [4.72, 9.44, 9.26], [7.08, 2.36, 11.64], [4.72, 0.0, 12.01], [7.08, 2.36, 14.87], [4.72, 0.0, 15.24], [4.72, 2.36, 17.56], [7.08, 0.0, 17.56], [7.08, 2.36, 17.56], [4.72, 0.0, 19.87], [7.08, 2.36, 20.25], [4.72, 0.0, 23.1], [7.08, 2.36, 23.48], [7.05, 9.42, 25.75], [4.71, 2.37, 25.73], [4.72, 9.44, 25.52], [7.06, 2.38, 27.96], [0.05, 4.67, 28.93], [4.72, 4.72, 6.8], [7.08, 7.08, 6.94], [7.08, 4.72, 9.32], [4.72, 7.08, 9.32], [4.72, 4.72, 9.26], [7.08, 7.08, 11.64], [4.72, 4.72, 12.01], [7.08, 7.08, 14.87], [4.72, 4.72, 15.24], [4.72, 7.08, 17.56], [7.08, 4.72, 17.56], [7.08, 7.08, 17.56], [4.72, 4.72, 19.87], [7.08, 7.08, 20.25], [4.72, 4.72, 23.1], [7.08, 7.08, 23.48], [7.07, 4.73, 25.73], [4.7, 7.08, 25.75], [4.71, 4.73, 25.52], [7.04, 7.0, 28.04], [0.01, 9.42, 28.4], [7.98, 1.45, 41.25], [5.1, 1.18, 40.98], [5.56, 3.86, 40.92], [6.94, 8.78, 39.61], [5.18, 1.09, 38.18], [5.47, 3.95, 38.02], [2.61, 3.67, 37.88], [7.14, 2.27, 36.48], [5.35, 4.06, 35.09], [8.75, 0.66, 34.83], [5.91, 0.37, 34.73], [4.11, 2.06, 33.38], [8.81, 0.62, 32.04], [5.76, 0.43, 31.84], [6.65, 2.77, 30.86], [7.57, 8.13, 30.54], [1.68, 4.6, 41.25], [8.24, 4.33, 40.98], [8.71, 7.01, 40.92], [0.64, 2.48, 39.61], [8.33, 4.24, 38.18], [8.62, 7.1, 38.02], [5.75, 6.81, 37.88], [0.84, 5.42, 36.48], [8.51, 7.24, 35.15], [2.46, 3.74, 34.9], [9.04, 3.5, 34.74], [7.35, 5.3, 33.38], [2.29, 3.96, 32.09], [8.99, 3.66, 31.84], [9.39, 6.52, 31.77], [1.29, 1.85, 30.54], [4.83, 7.74, 41.25], [1.95, 7.48, 40.98], [2.42, 0.71, 40.92], [3.79, 5.63, 39.61], [2.03, 7.38, 38.18], [2.32, 0.8, 38.02], [8.9, 0.52, 37.88], [3.99, 8.57, 36.48], [2.17, 0.91, 35.15], [5.67, 6.96, 34.89], [2.86, 6.55, 34.75], [1.15, 8.27, 33.54], [5.46, 7.13, 32.09], [2.78, 6.63, 31.26], [2.89, 9.46, 31.76], [4.91, 4.51, 31.8]], "largest_force_eV_per_A": 0.022}, "notes_on_the_results": {"warnings": ["The Fermi level has reached r²SCAN's own valence band, whose carriers hold it back, so the barriers are less sure. The edges are read just behind the relaxed atoms.", "The joined cell has rearranged, moving an atom of Au in AuSn by 1.8 Å, and another search could end elsewhere.", "Alone, the slab of AuSn has rearranged, moving an atom of Sn by 3.1 Å. Its bare levels are that slab's, and the work is measured against it.", "The joined cell is the search's own, and wasn't started again from the lower bare film, so it may not be the lowest. A lower one would have a higher work, and could have another line-up and dipole.", "The comparison with measurements had each search's own bare slabs and joined cell, so it doesn't test a work that is found this way.", "The comparison with measurements had no search of the whole zone, and took every spin–orbit shift from r²SCAN, so it doesn't test how the edges of Ca₄Bi₂O are found here."], "why_null": "Values of electron_barrier_eV, hole_barrier_eV, interface_dipole_eV and other_endings that aren't known to be sound are left out."}, "run_times": ["structure search with the learned potential PET-MAD and D3 (132 atoms): 143 s on 16 vCPUs (Intel Xeon).", "r²SCAN+rVV10 potentials and edges of a bulk crystal in our DFT code (7 atoms): 9 s on 16 vCPUs (Intel Xeon).", "HSE06 band edges of a bulk crystal in our DFT code (7 atoms): 7 s on 16 vCPUs (AMD EPYC).", "r²SCAN+rVV10 relaxation of a slab in our DFT code, 5 runs (48 to 132 atoms): 67 to 569 s each on 16 vCPUs (AMD EPYC, Intel Xeon).", "r²SCAN+rVV10 single point of a slab in our DFT code, 2 runs (132 atoms): 198 to 348 s each on 60 vCPUs (AMD EPYC).", "r²SCAN+rVV10 single point of a slab in our DFT code, 3 runs (48 to 84 atoms): 54 to 152 s each on 16 vCPUs (AMD EPYC).", "r²SCAN+rVV10 relaxation of the film that starts from the table's slab in our DFT code (48 atoms): 268 s on 16 vCPUs (Intel Xeon).", "r²SCAN+rVV10 single point of the film that starts from the table's slab in our DFT code (48 atoms): 169 s on 16 vCPUs (Intel Xeon).", "HSE06 band edges of Ca₄Bi₂O, at listed points and over the zone, in our DFT code (7 atoms): 16 s on 16 vCPUs (Intel Xeon).", "HSE06 band edges of Ca₄Bi₂O over the zone, without and with spin–orbit coupling, each started from r²SCAN, in our DFT code (7 atoms): 54 s on 16 vCPUs (Intel Xeon)."]}